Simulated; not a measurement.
{"formula": "W3Te4", "space_group": "R-3", "property": "plasma frequency and Fermi velocity", "method": {"name": "r²SCAN+rVV10", "program": "The DFT code and BoltzTraP2 26.3.1", "known_error": "In our tests on 28 metals, its plasma frequencies missed the measured ones by 13% in the median and were mostly too high, most of all in the magnets Fe and FeSn, at 1.7 and 2.6 times the measured."}, "notes": ["BoltzTraP2 interpolated the bands from 6580 irreducible k-points. The sums over the Fermi surface are at 300 K, without spin–orbit coupling. The plasma frequency is Drude's, unscreened. All electrons are taken to have one mean free path λ, which isn't calculated. Correlations that make electrons heavier are left out."], "values": {"plasma_frequency_eV": 1.11, "rms_fermi_velocity_1e5_m_per_s": 2.05, "resistivity_times_mean_free_path_1e-16_ohm_m2": 90.1, "lowest_plasma_frequency_eV": 0.84, "highest_plasma_frequency_eV": 1.22, "resistivity_times_mean_free_path_along_best_axis_1e-16_ohm_m2": 79.8, "resistivity_times_mean_free_path_along_worst_axis_1e-16_ohm_m2": 121}, "structure": {"cell": {"a": 10.297, "c": 11.748}, "sites": [["W", "18f", 0.0145, 0.1561, 0.4032], ["Te", "6c", 0, 0, 0.2087], ["Te", "18f", 0.0035, 0.3695, 0.2535]], "relaxed_in": "r²SCAN+rVV10", "starting_structure": "a guess, made by putting other elements into another crystal's structure, and relaxing or resizing it with learned potentials"}, "ground_state": {"method": "r²SCAN+rVV10", "program": "dft", "energy_above_hull_meV_per_atom": 43, "magnetic_order": "none"}, "notes_on_the_results": {"notes": ["The plasma frequency is 1.22 eV in the ab plane and 0.84 along c, with a root mean square of 1.11. On their own k-mesh, these sums have 0.29 states per eV and atom at the Fermi level.", "The resistivity times λ is 79.8 × 10⁻¹⁶ Ω m² in the ab plane and 121 along c, with a harmonic mean of 90.1."]}, "run_times": {"this_property": ["r²SCAN+rVV10 single point with band energies, 16 runs (14 atoms, 128 k-points): from 15 s (bands at 46 k-points) to 2.2 min (bands at 1,316 k-points) on 16 vCPUs (AMD EPYC), summing to 17 min.", "BoltzTraP2, band interpolation and Boltzmann transport, 5 runs (14 atoms, 5 bands): from 3 s (46 irreducible k-points) to 27 s (2,300 irreducible k-points) on 4 vCPUs (AMD EPYC), summing to 44 s.", "BoltzTraP2, band interpolation and Boltzmann transport (14 atoms, 5 bands, 6,580 irreducible k-points): 2.0 min on 32 vCPUs (Intel Xeon).", "Together these used 5.8 vCPU-hours."]}}